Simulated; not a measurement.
{"material": "amorphous Si₅₈Mg₄₂ oxide", "family": "silicate, aluminate and oxynitride glasses", "design": {"Al": 0, "Mg": 42, "Sr": 0, "La": 0, "Y": 0, "Sc": 0, "Ta": 0, "Ti": 0, "nitrogen": 0}, "nominal_atomic_percent": {"Si": 22.48, "Mg": 16.28, "O": 61.24}, "method": "One small cell of this glass, which a learned potential quenched from the melt. r²SCAN in the DFT code relaxed the atoms without spin, in a cell whose volume the potential had set, and HSE06 was run on the result. A gap lies between a cell's highest filled and lowest empty levels at Γ, so tail and defect states count. The formation energy is from the elements' crystals and O₂ and N₂ molecules, with no correction. The quench is many orders of magnitude faster than any real melt's, and the glass has no hydrogen or pores, so a deposited film may be denser or lighter. This composition may crystallise or unmix when it is really melted.", "check_against_measurements": "None of these values has been checked against measurements.", "atoms_in_the_cell": {"Mg": 13, "O": 49, "Si": 18}, "shows_crystalline_order": false, "formation_energy_ev_per_atom": -2.93, "r2scan_gap_ev": 4.62, "hse06_gap_ev": 5.723, "relaxation": {"converged": true, "steps": 7, "energy_change_ev": -0.118, "largest_force_left_ev_per_angstrom": 0.021}, "structure_from_the_learned_potential": {"cubic_cell_side_angstrom": 10.179, "positions_angstrom": {"Mg": [[0.885, 1.961, 5.28], [1.513, 5.148, 0.289], [9.626, 2.779, 10.092], [7.483, 6.423, 6.295], [2.711, 4.336, 5.509], [0.987, 9.885, 0.545], [1.91, 7.911, 8.939], [5.574, 8.589, 5.99], [4.043, 5.0, 8.718], [2.719, 7.293, 3.638], [0.187, 5.901, 4.967], [7.365, 3.925, 8.465], [2.458, 9.661, 5.785]], "O": [[5.294, 9.818, 1.147], [1.783, 3.1, 6.669], [9.35, 7.295, 3.708], [0.766, 1.78, 8.739], [2.342, 5.865, 2.162], [7.71, 2.331, 9.554], [0.71, 6.344, 9.07], [3.379, 1.55, 8.151], [4.943, 5.576, 1.956], [9.281, 4.306, 8.763], [3.359, 6.31, 10.008], [4.961, 2.755, 6.546], [3.769, 5.488, 6.875], [5.222, 4.517, 4.485], [4.127, 7.614, 5.092], [0.507, 9.35, 8.886], [2.938, 0.28, 2.121], [0.658, 8.431, 1.761], [5.991, 5.232, 9.047], [7.569, 1.218, 2.568], [0.763, 0.407, 6.483], [2.581, 1.193, 4.6], [4.868, 1.639, 3.161], [1.432, 8.602, 4.295], [9.83, 1.07, 1.096], [8.215, 6.656, 8.904], [10.062, 2.158, 3.403], [2.843, 9.188, 10.128], [6.482, 3.563, 2.388], [9.431, 6.089, 6.691], [7.531, 9.851, 10.062], [8.672, 0.598, 7.877], [6.019, 0.906, 8.183], [2.483, 3.803, 9.193], [7.021, 4.458, 6.507], [0.369, 3.894, 1.384], [6.13, 7.621, 0.023], [6.823, 2.45, 4.737], [9.422, 9.889, 3.475], [3.86, 7.914, 2.044], [7.194, 5.909, 3.285], [4.497, 0.028, 6.272], [0.928, 4.18, 4.223], [2.628, 8.037, 7.146], [2.071, 6.187, 5.223], [7.112, 7.879, 4.938], [7.33, 8.389, 2.219], [2.455, 2.804, 2.606], [6.206, 7.417, 7.476]], "Si": [[0.914, 3.376, 2.81], [0.121, 0.391, 7.946], [6.408, 2.146, 3.179], [6.577, 6.752, 8.912], [6.622, 8.929, 0.846], [3.204, 6.862, 6.222], [0.205, 8.589, 3.267], [5.934, 4.93, 3.018], [3.752, 9.357, 1.232], [9.549, 5.851, 8.327], [7.463, 0.866, 8.949], [4.719, 1.259, 7.263], [7.685, 7.456, 3.502], [2.119, 2.609, 8.174], [3.246, 1.484, 3.181], [3.656, 6.382, 1.398], [9.188, 1.023, 2.559], [6.032, 3.571, 5.615]]}}, "structure_relaxed_by_dft": {"cubic_cell_side_angstrom": 10.179, "positions_angstrom": {"Mg": [[0.882, 2.004, 5.301], [1.491, 5.153, 0.293], [9.634, 2.766, 10.11], [7.552, 6.465, 6.393], [2.69, 4.341, 5.578], [0.91, 9.847, 0.497], [1.915, 7.916, 8.911], [5.572, 8.576, 5.979], [4.01, 4.998, 8.75], [2.736, 7.292, 3.651], [0.217, 5.876, 4.915], [7.379, 3.969, 8.528], [2.434, 9.682, 5.788]], "O": [[5.269, 9.784, 1.09], [1.73, 3.125, 6.721], [9.37, 7.295, 3.684], [0.775, 1.743, 8.78], [2.327, 5.855, 2.183], [7.703, 2.357, 9.609], [0.706, 6.337, 9.047], [3.37, 1.553, 8.112], [4.926, 5.576, 1.955], [9.338, 4.256, 8.747], [3.313, 6.317, 10.017], [4.952, 2.771, 6.506], [3.722, 5.51, 6.92], [5.265, 4.54, 4.475], [4.142, 7.587, 5.09], [0.458, 9.311, 8.844], [2.977, 0.215, 2.224], [0.652, 8.425, 1.743], [5.939, 5.22, 9.076], [7.579, 1.238, 2.583], [0.734, 0.432, 6.472], [2.599, 1.246, 4.633], [4.893, 1.671, 3.201], [1.451, 8.618, 4.279], [9.82, 1.061, 1.098], [8.163, 6.529, 8.691], [10.076, 2.15, 3.407], [2.793, 9.233, 10.136], [6.505, 3.576, 2.372], [9.508, 6.011, 6.634], [7.516, 9.867, 10.059], [8.659, 0.641, 7.898], [6.025, 0.977, 8.174], [2.474, 3.787, 9.23], [7.013, 4.484, 6.553], [0.366, 3.89, 1.393], [6.214, 7.585, 0.031], [6.867, 2.5, 4.743], [9.423, 9.88, 3.473], [3.826, 7.898, 2.027], [7.208, 5.937, 3.238], [4.517, 0.029, 6.263], [0.991, 4.125, 4.226], [2.619, 8.063, 7.12], [2.084, 6.186, 5.206], [7.153, 7.866, 4.96], [7.312, 8.426, 2.239], [2.464, 2.75, 2.543], [6.131, 7.416, 7.488]], "Si": [[0.945, 3.349, 2.794], [0.099, 0.387, 7.941], [6.432, 2.18, 3.198], [6.542, 6.719, 8.887], [6.619, 8.926, 0.837], [3.195, 6.871, 6.218], [0.224, 8.598, 3.247], [5.949, 4.952, 3.002], [3.717, 9.348, 1.233], [9.598, 5.782, 8.267], [7.449, 0.908, 8.973], [4.719, 1.277, 7.238], [7.706, 7.473, 3.505], [2.101, 2.6, 8.206], [3.265, 1.48, 3.2], [3.628, 6.372, 1.405], [9.197, 1.019, 2.573], [6.053, 3.606, 5.628]]}}, "run_times": ["a learned potential's quench at 7 K/ps in LAMMPS, 4 melts to a run, 4 runs (400 atoms): 4,034 to 4,148 s each on 4 vCPUs (AMD EPYC).", "a learned potential's quench of 6 small cells in LAMMPS (80 atoms): 253 s on 4 vCPUs (AMD EPYC).", "r²SCAN relaxation, 6 runs (80 atoms): 16 to 46 s each on 16 vCPUs (AMD EPYC, Intel Xeon).", "r²SCAN single point, 6 runs (80 atoms): 5 to 14 s each on 16 vCPUs (AMD EPYC, Intel Xeon).", "HSE06 single point, 6 runs (80 atoms): 12 to 32 s each on 16 vCPUs (AMD EPYC, Intel Xeon)."]}